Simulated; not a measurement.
{"formula": "CaSb", "space_group": "P-62m", "property": "plasma frequency and Fermi velocity", "method": {"name": "r²SCAN+rVV10", "program": "The DFT code and BoltzTraP2 26.3.1", "known_error": "In our tests on 28 metals, its plasma frequencies missed the measured ones by 13% in the median and were mostly too high, most of all in the magnets Fe and FeSn, at 1.7 and 2.6 times the measured."}, "notes": ["BoltzTraP2 interpolated the bands from 2100 irreducible k-points. The sums over the Fermi surface are at 300 K, without spin–orbit coupling. The plasma frequency is Drude's, unscreened. All electrons are taken to have one mean free path λ, which isn't calculated. Correlations that make electrons heavier are left out."], "caution": "Some of these results are doubtful; see the notes after them.", "structure": {"cell": {"a": 8.354, "c": 6.381}, "sites": [["Ca", "3f", 0.3252, 0, 0], ["Ca", "3g", 0.6552, 0, 0.5], ["Sb", "2e", 0, 0, 0.2723], ["Sb", "4h", "1/3", "2/3", 0.2391]], "relaxed_in": "r²SCAN+rVV10", "starting_structure": "a guess, made by putting other elements into another crystal's structure, and relaxing or resizing it with learned potentials"}, "values": {"plasma_frequency_eV": 2.96, "rms_fermi_velocity_1e5_m_per_s": 7.37, "resistivity_times_mean_free_path_1e-16_ohm_m2": 47.5, "lowest_plasma_frequency_eV": 1.1, "highest_plasma_frequency_eV": 4.88, "resistivity_times_mean_free_path_along_best_axis_1e-16_ohm_m2": 19.6, "resistivity_times_mean_free_path_along_worst_axis_1e-16_ohm_m2": 165}, "ground_state": {"method": "r²SCAN+rVV10", "program": "dft", "energy_above_hull_meV_per_atom": 0, "magnetic_order": "none"}, "notes_on_the_results": {"notes": ["The plasma frequency is 1.10 eV in the ab plane and 4.88 along c, with a root mean square of 2.96. On their own k-mesh, these sums have 0.20 states per eV and atom at the Fermi level.", "The resistivity times λ is 165 × 10⁻¹⁶ Ω m² in the ab plane and 19.6 along c, with a harmonic mean of 47.5.", "Its free electrons move almost only along one direction. Such a metal often opens a gap by a Peierls distortion, which needs a larger cell or less symmetry than the relaxation allows."]}, "run_times": {"this_property": ["r²SCAN+rVV10 single point with band energies, 12 runs (12 atoms, 150 k-points): from 16 s (bands at 35 k-points) to 1.8 min (bands at 1,050 k-points) on 16 vCPUs (AMD EPYC), summing to 8.7 min.", "BoltzTraP2, band interpolation and Boltzmann transport, 6 runs (12 atoms): from 3 s (6 bands, 35 irreducible k-points) to 37 s (6 bands, 2,100 irreducible k-points) on 4 vCPUs (Intel Xeon), summing to 56 s.", "Together these used 2.4 vCPU-hours."]}}